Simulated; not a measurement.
{"material": "Pm-3m NiAl(110) on R-3m Ge₄As₂Te₇(0001)", "family": "metals on semiconductors and insulators", "design": {"substrate": "Ge4As2Te7", "film": "NiAl", "fit": 1}, "method": "One abrupt interface between two stoichiometric slabs in vacuum, at 0 K, with the film strained to the substrate. Indices are on the axes of each space group's standard setting. Each crystal was relaxed beforehand in r²SCAN+rVV10 in VASP. The learned potential PET-MAD ranked its faces and endings, and with D3 chose the arrangement, and but for magnetic metals and some other magnets set the film's thinning and inner displacements and each slab's far face, which DFT holds as they are. r²SCAN+rVV10 in our DFT code (PAW, 480 eV, dipole correction) relaxed up to 6 Å on each side of the interface, and the same atoms of each slab alone, for up to three pairs of endings. The values are those of the pair with the highest work of separation less the cost of its two cuts, which is the potential's less what the bare slabs gain in DFT. Band edges are those of the unstrained bulk crystals in HSE06, plus any spin–orbit shift, lined up by the atoms' potentials in each slab's middle, and followed to the interface along any field there. The spin–orbit shifts of Ge₄As₂Te₇ are HSE06's own, on that build. They're how far the whole zone's edges move, against the mean potential, when the coupling is turned on.", "check_against_measurements": {"summary": "The barriers were compared with published measurements on 249 pairs, whatever face was measured and with a pair's two barriers related by its measured gap, and were 0.45 eV off for electrons and 0.53 for holes (root mean square), with the largest misses on wide gaps. Their differences between two substrates under one metal beat predicting none, though for electrons only narrowly without the gaps of over 5 eV, but those between two metals on one substrate didn't: they were 0.44 eV off against 0.38, though 70% of those measured at 0.2 eV or more had the right sign. The works were compared with those of 62 pairs, mostly from liquid drops on ceramics or glass and then raised by 28% (the median by which the solid metals' calculated surface energies exceed their liquids' measured surface tensions), and were 0.76 J/m² too high on average, most of all on nitrides, SiC and diamond, and their differences were worse than predicting none (1.04 against 0.54 J/m²). The dipole is unchecked. Where two metals' barriers were calculated to differ by 0.65 eV or more, the measured difference was typically a third of that, so a ranking of metals is the calculation's, and may not hold in real contacts. The 25 electron barriers that were calculated at 0.6 eV or less, with 1.5 eV or more for holes, were 0.5 eV too low on average. About a fifth of the library was added after this comparison: most of its magnets, ordered alloys and semimetals, every crystal of over 24 atoms, and those with Pr, Nd or a noble gas. Eleven electron barriers with those metals, seven of them Cr's, were then 0.77 eV off, or 0.43 without Cr on BN, which was 2.2 eV too low. Three more were stopped unfinished.", "properties": {"electron barrier": {"bar": "missed, with an error in a change of substrate of 0.63 eV, against a bar of 0.40 and 1.31 for predicting no change", "least_change_taken_as_resolved": "0.65 eV"}, "hole barrier": {"bar": "missed, with an error in a change of substrate of 0.80 eV, against a bar of 0.40 and 1.71 for predicting no change", "least_change_taken_as_resolved": "0.8 eV"}}, "failed": {"a barrier's change between two metals on one substrate": "an error of 0.44 eV, against a bar of 0.40 and 0.38 for predicting no change", "work of separation": "an error in a change of 1.04 J/m², against a bar of 0.45 and 0.54 for predicting no change"}}, "known_limit": "Against measurements of liquid metals on crystals with a gap, this method's works of separation did worse than predicting no change. They are those of ideal, clean faces, and can be many times the measured ones, above all on diamond, SiC and nitrides. Our DFT code often warns that a k-mesh, which is shifted off Γ, lacks the crystal's symmetry. For 107 bulk crystals with that warning, the HSE06 gaps were within 0.1 eV of VASP's. Its effect on the slabs is untested.", "warnings": ["Nothing tests how far the two crystals would react in time, or whether this interface could be grown. Other faces, endings or oxygen contents can give very different values."], "caution": "Some of these results are doubtful; see the notes after them.", "substrate": {"formula": "Ge4As2Te7", "space_group": "R-3m", "lattice_lengths_A": [4.142, 4.142, 70.963], "face": "(0001)", "cells_in_the_ending": 1, "outer_planes_before_relaxing": "Te, As at 1.5 Å", "on_the_relaxed_bare_face": "each element's outermost atom lies at a depth of 0.0 Å for Te, 1.5 Å for As and 5.1 Å for Ge", "hse06_gap_eV": 0.12, "r2scan_rvv10_gap_without_spin_orbit_coupling_eV": 0.11, "spin_orbit_coupling_included": true, "bare_ionisation_energy_eV": 4.49, "bare_electron_affinity_eV": 4.37}, "film": {"formula": "NiAl", "space_group": "Pm-3m", "lattice_lengths_A": [2.857, 2.857, 2.857], "face": "(110)", "cells_in_the_ending": 1, "outer_planes_before_relaxing": "NiAl, NiAl at 2.0 Å", "on_the_relaxed_bare_face": "each element's outermost atom lies at a depth of 0.0 Å for Al and 0.2 Å for Ni", "note": "The lattice lengths are the unstrained crystal's, and the bare levels the strained film's.", "bare_work_function_eV": 4.92}, "fit": "5 cells of NiAl(110) on 4 of Ge₄As₂Te₇(0001), with [1-10] along [1-210], in 59.4 Å² and 112 atoms; the film is strained by +2.5% and +0.4% in the plane and −0.3% along its normal", "values": {"electron_barrier_eV": 0.04, "hole_barrier_eV": 0.08, "work_of_separation_J_per_m2": 0.93, "shortest_distance_across_A": 2.56, "interface_dipole_eV": 0.51}, "standard_errors": {"electron_barrier_eV": 0.2, "hole_barrier_eV": 0.2, "interface_dipole_eV": 0.2}, "definitions": {"electron_barrier_eV": "The substrate's conduction edge less the Fermi level.", "hole_barrier_eV": "The Fermi level less the substrate's valence edge.", "work_of_separation_J_per_m2": "The energy to part the interface into two relaxed slabs, with the film still strained.", "shortest_distance_across_A": "The shortest distance between an atom of the substrate and one of the film.", "interface_dipole_eV": "How far joining raises the film's levels against the substrate's, from where a common vacuum level puts them.", "standard_errors": "Rough allowances for tied endings, a field in a slab, charge in r²SCAN's bands or a semimetal's gap on the k-mesh. They aren't statistical, and leave out the method's own error."}, "search": ["the learned potential PET-MAD, with D3's dispersion, relaxed 32 placings, and has a work of separation of 1.01 J/m² for this one", "Ge₄As₂Te₇ ends, before relaxing and in one cell of its face, in Te, As at 1.5 Å", "NiAl ends, before relaxing and in one cell of its face, in NiAl, NiAl at 2.0 Å"], "other_endings": [], "bonding": "shortest distance across 2.56 Å (Ni–Te, the film's atom first); contacts within 1.17 times their covalent radii and 0.7 Å of both atoms' shortest: Ni–Te 8.4 per nm² at 2.56–2.70 Å, Al–Te 5.0 per nm² at 2.72–2.83 Å", "structure": {"cell_A": [[4.142, 0.0, 0.0], [0.0, 14.349, 0.0], [0.0, 0.0, 48.0]], "symbols": "Te As Te Ge Te Ge Te Ge Te Ge Te As Te Te As Te Ge Te Ge Te Ge Te Ge Te As Te Te As Te Ge Te Ge Te Ge Te Ge Te As Te Te As Te Ge Te Ge Te Ge Te Ge Te As Te Ni Al Ni Al Ni Al Ni Al Ni Al Ni Al Ni Al Ni Al Ni Al Ni Al Ni Al Ni Al Ni Al Ni Al Ni Al Ni Al Ni Al Ni Al Ni Al Ni Al Ni Al Ni Al Ni Al Ni Al Ni Al Ni Al Ni Al Ni Al Ni Al Ni Al", "substrate_atoms": 52, "positions_from_the_learned_potential_A": [[0.0, 0.0, 7.45], [0.0, 2.39, 8.99], [2.08, 1.2, 10.83], [0.0, 0.0, 12.49], [0.0, 2.39, 14.29], [2.07, 1.2, 16.0], [0.0, 0.0, 17.76], [0.0, 2.39, 19.52], [2.07, 1.2, 21.23], [2.07, 3.59, 23.03], [4.09, 2.4, 24.78], [2.14, 1.22, 26.48], [2.43, 3.54, 28.3], [2.07, 3.59, 7.45], [2.07, 5.98, 8.99], [0.0, 4.78, 10.83], [2.07, 3.59, 12.49], [2.07, 5.98, 14.29], [4.14, 4.78, 16.0], [2.07, 3.59, 17.76], [2.07, 5.98, 19.52], [4.14, 4.78, 21.23], [4.14, 7.17, 23.03], [2.1, 5.96, 24.76], [0.07, 4.82, 26.5], [4.05, 7.22, 28.11], [0.0, 7.18, 7.45], [0.0, 9.57, 8.99], [2.08, 8.37, 10.83], [0.0, 7.17, 12.49], [0.0, 9.57, 14.29], [2.07, 8.37, 16.0], [0.0, 7.17, 17.76], [0.0, 9.57, 19.52], [2.07, 8.37, 21.23], [2.07, 10.76, 23.03], [4.13, 9.54, 24.71], [1.96, 8.41, 26.47], [2.13, 10.75, 28.09], [2.07, 10.76, 7.45], [2.07, 13.15, 8.99], [0.0, 11.96, 10.83], [2.07, 10.76, 12.49], [2.07, 13.15, 14.29], [4.14, 11.96, 16.0], [2.07, 10.76, 17.76], [2.07, 13.15, 19.52], [4.14, 11.96, 21.23], [4.14, 14.35, 23.03], [2.09, 13.16, 24.75], [4.08, 11.98, 26.46], [3.93, 14.24, 28.12], [0.97, 5.01, 40.43], [3.04, 6.44, 40.55], [3.04, 5.01, 38.46], [0.97, 6.44, 38.51], [0.97, 5.01, 36.5], [3.04, 6.44, 36.49], [3.04, 5.01, 34.49], [0.97, 6.45, 34.5], [0.95, 5.0, 32.51], [3.05, 6.44, 32.49], [3.02, 4.99, 30.55], [1.03, 6.42, 30.52], [0.97, 7.88, 40.43], [3.04, 9.31, 40.55], [3.04, 7.88, 38.46], [0.97, 9.31, 38.51], [0.97, 7.88, 36.5], [3.04, 9.31, 36.49], [3.03, 7.88, 34.48], [0.97, 9.32, 34.49], [0.99, 7.87, 32.49], [3.05, 9.31, 32.47], [3.09, 7.85, 30.51], [0.97, 9.3, 30.5], [0.97, 10.75, 40.43], [3.04, 12.18, 40.55], [3.04, 10.75, 38.46], [0.97, 12.18, 38.51], [0.97, 10.75, 36.5], [3.04, 12.18, 36.49], [3.05, 10.75, 34.48], [0.97, 12.18, 34.48], [0.96, 10.75, 32.47], [3.04, 12.19, 32.46], [3.03, 10.73, 30.49], [0.97, 12.19, 30.49], [0.97, 13.62, 40.43], [3.04, 0.7, 40.55], [3.04, 13.62, 38.46], [0.97, 0.7, 38.51], [0.97, 13.62, 36.5], [3.04, 0.7, 36.49], [3.03, 13.61, 34.48], [0.97, 0.7, 34.49], [0.98, 13.62, 32.48], [3.05, 0.7, 32.48], [3.07, 13.63, 30.48], [1.01, 0.73, 30.52], [0.97, 2.14, 40.43], [3.04, 3.57, 40.55], [3.04, 2.14, 38.46], [0.97, 3.57, 38.51], [0.97, 2.14, 36.5], [3.04, 3.57, 36.49], [3.04, 2.13, 34.49], [0.97, 3.57, 34.51], [0.95, 2.15, 32.51], [3.01, 3.57, 32.51], [3.03, 2.17, 30.52], [0.9, 3.58, 30.55]], "relaxed_positions_A": [[0.0, 0.0, 7.45], [0.0, 2.39, 8.99], [2.08, 1.2, 10.83], [0.0, 0.0, 12.49], [0.0, 2.39, 14.29], [2.07, 1.2, 16.0], [0.0, 0.0, 17.76], [0.0, 2.39, 19.52], [2.07, 1.2, 21.23], [2.07, 3.59, 23.03], [4.09, 2.39, 24.76], [2.2, 1.25, 26.51], [2.51, 3.54, 28.37], [2.07, 3.59, 7.45], [2.07, 5.98, 8.99], [0.0, 4.78, 10.83], [2.07, 3.59, 12.49], [2.07, 5.98, 14.29], [4.14, 4.78, 16.0], [2.07, 3.59, 17.76], [2.07, 5.98, 19.52], [4.14, 4.78, 21.23], [4.14, 7.17, 23.03], [2.05, 5.98, 24.7], [0.22, 4.84, 26.57], [4.04, 7.18, 28.13], [0.0, 7.18, 7.45], [0.0, 9.57, 8.99], [2.08, 8.37, 10.83], [0.0, 7.17, 12.49], [0.0, 9.57, 14.29], [2.07, 8.37, 16.0], [0.0, 7.17, 17.76], [0.0, 9.57, 19.52], [2.07, 8.37, 21.23], [2.07, 10.76, 23.03], [4.13, 9.54, 24.65], [1.86, 8.43, 26.49], [2.13, 10.74, 28.12], [2.07, 10.76, 7.45], [2.07, 13.15, 8.99], [0.0, 11.96, 10.83], [2.07, 10.76, 12.49], [2.07, 13.15, 14.29], [4.14, 11.96, 16.0], [2.07, 10.76, 17.76], [2.07, 13.15, 19.52], [4.14, 11.96, 21.23], [4.14, 14.35, 23.03], [2.09, 13.14, 24.7], [4.12, 12.0, 26.49], [3.93, 14.23, 28.15], [0.98, 5.0, 40.46], [3.05, 6.44, 40.58], [3.05, 5.0, 38.49], [0.98, 6.44, 38.55], [0.98, 5.0, 36.54], [3.05, 6.44, 36.53], [3.06, 5.01, 34.52], [0.98, 6.44, 34.53], [0.97, 5.0, 32.53], [3.06, 6.44, 32.53], [3.03, 4.98, 30.59], [1.04, 6.42, 30.54], [0.98, 7.87, 40.46], [3.05, 9.31, 40.58], [3.05, 7.87, 38.49], [0.98, 9.31, 38.55], [0.98, 7.87, 36.54], [3.05, 9.31, 36.53], [3.03, 7.88, 34.52], [0.98, 9.31, 34.52], [0.97, 7.86, 32.52], [3.06, 9.31, 32.51], [3.1, 7.85, 30.55], [0.97, 9.29, 30.54], [0.98, 10.74, 40.46], [3.05, 12.18, 40.58], [3.05, 10.74, 38.49], [0.98, 12.18, 38.55], [0.98, 10.74, 36.54], [3.05, 12.18, 36.53], [3.07, 10.74, 34.52], [0.98, 12.17, 34.51], [1.0, 10.74, 32.5], [3.06, 12.17, 32.49], [3.02, 10.72, 30.52], [0.97, 12.18, 30.53], [0.98, 13.61, 40.46], [3.05, 0.7, 40.58], [3.05, 13.61, 38.49], [0.98, 0.7, 38.55], [0.98, 13.61, 36.54], [3.05, 0.7, 36.53], [3.04, 13.6, 34.52], [0.98, 0.69, 34.52], [0.98, 13.61, 32.5], [3.06, 0.69, 32.51], [3.08, 13.63, 30.5], [1.03, 0.73, 30.56], [0.98, 2.13, 40.46], [3.05, 3.57, 40.58], [3.05, 2.13, 38.49], [0.98, 3.57, 38.55], [0.98, 2.13, 36.54], [3.05, 3.57, 36.53], [3.05, 2.12, 34.53], [0.98, 3.56, 34.54], [0.98, 2.14, 32.53], [3.04, 3.56, 32.55], [3.06, 2.16, 30.57], [0.92, 3.57, 30.57]], "largest_force_eV_per_A": 0.018}, "notes_on_the_results": {"warnings": ["Spin–orbit coupling may close or invert Ge₄As₂Te₇'s gap, so its edges may be out by a few tenths of an eV.", "The Fermi level has reached r²SCAN's own conduction band, whose carriers hold it back, so the barriers are less sure. The edges are read just behind the relaxed atoms.", "The comparison with measurements had no search of the whole zone, and took every spin–orbit shift from r²SCAN, so it doesn't test how the edges of Ge₄As₂Te₇ are found here."]}, "run_times": ["structure search with the learned potential PET-MAD and D3 (112 atoms): 138 s on 16 vCPUs (AMD EPYC).", "r²SCAN+rVV10 potentials and edges of a bulk crystal in our DFT code (13 atoms): 8 s on 16 vCPUs (AMD EPYC).", "HSE06 band edges of a bulk crystal in our DFT code (13 atoms): 43 s on 16 vCPUs (AMD EPYC).", "r²SCAN+rVV10 relaxation of a slab in our DFT code, 3 runs (52 to 112 atoms): 53 to 519 s each on 16 vCPUs (AMD EPYC, Intel Xeon).", "r²SCAN+rVV10 single point of a slab in our DFT code, 3 runs (52 to 112 atoms): 124 to 288 s each on 16 vCPUs (Intel Xeon).", "HSE06 band edges of Ge₄As₂Te₇, at listed points and over the zone, in our DFT code (13 atoms): 103 s on 16 vCPUs (AMD EPYC).", "HSE06 band edges of Ge₄As₂Te₇ over the zone, without and with spin–orbit coupling, each started from r²SCAN, in our DFT code (13 atoms): 436 s on 16 vCPUs (Intel Xeon)."]}